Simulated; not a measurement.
{"formula": "Ca2PaIr2", "space_group": "C2/c", "property": "plasma frequency and Fermi velocity", "method": {"name": "r²SCAN", "program": "The DFT code and BoltzTraP2 26.3.1", "known_error": "In our tests on 28 metals, its plasma frequencies missed the measured ones by 13% in the median and were mostly too high, most of all in the magnets Fe and FeSn, at 1.7 and 2.6 times the measured."}, "notes": ["BoltzTraP2 interpolated the bands from 1738 irreducible k-points. The sums over the Fermi surface are at 300 K, without spin–orbit coupling. The plasma frequency is Drude's, unscreened. All electrons are taken to have one mean free path λ, which isn't calculated. Correlations that make electrons heavier are left out.", "In reality an actinide's 5f bands are much changed by spin–orbit coupling and by correlation, which are left out, so these figures are only a rough guide wherever those bands reach the Fermi level.", "The remaining notes are on the crystal's structure and ground state.", "Few compounds of Pa have been made, so a missing competing phase is likelier than usual.", "DFT can miss strong correlation in the 5f bands of protactinium, so the real states at the Fermi level may be quite different."], "structure": {"cell": {"a": 11.053, "b": 6.344, "c": 7.229, "beta": 98.71}, "sites": [["Ca", "8f", 0.1533, 0.1118, 0.1442], ["Pa", "4e", 0, 0.5666, 0.25], ["Ir", "8f", 0.1482, 0.35, 0.513]], "relaxed_in": "r²SCAN", "starting_structure": "a guess, made by putting other elements into another crystal's structure, and relaxing or resizing it with learned potentials"}, "values": {"plasma_frequency_eV": 1.93, "rms_fermi_velocity_1e5_m_per_s": 2.82, "resistivity_times_mean_free_path_1e-16_ohm_m2": 39.7, "lowest_plasma_frequency_eV": 1.62, "highest_plasma_frequency_eV": 2.37, "resistivity_times_mean_free_path_along_best_axis_1e-16_ohm_m2": 28.0, "resistivity_times_mean_free_path_along_worst_axis_1e-16_ohm_m2": 51.8}, "ground_state": {"method": "r²SCAN", "program": "dft", "energy_above_hull_meV_per_atom": 0, "magnetic_order": "none"}, "notes_on_the_results": {"notes": ["The plasma frequency is 2.37 eV at 6° from [10−1], 1.72 along b and 1.62 at 25° from the normal to the ab plane, with a root mean square of 1.93. On their own k-mesh, these sums have 0.45 states per eV and atom at the Fermi level.", "The resistivity times λ is 28.0 × 10⁻¹⁶ Ω m² at 8° from [10−1], 48.7 along b and 51.8 at 22° from the normal to the ab plane, with a harmonic mean of 39.7."]}, "run_times": {"this_property": ["r²SCAN single point with band energies, 8 runs (10 atoms, 180 k-points): from 17 s (bands at 262 k-points) to 74 s (bands at 869 k-points) on 16 vCPUs (Intel Xeon), summing to 4.8 min.", "BoltzTraP2, band interpolation and Boltzmann transport, 4 runs (10 atoms, 5 bands): from 3 s (86 irreducible k-points) to 22 s (1,738 irreducible k-points) on 4 vCPUs (AMD EPYC), summing to 34 s.", "Together these used 79 vCPU-minutes."]}}